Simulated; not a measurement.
{"formula": "Sc3AsSe2", "space_group": "C2/m", "property": "plasma frequency and Fermi velocity", "method": {"name": "r²SCAN", "program": "The DFT code and BoltzTraP2 26.3.1", "known_error": "In our tests on 28 metals, its plasma frequencies missed the measured ones by 13% in the median and were mostly too high, most of all in the magnets Fe and FeSn, at 1.7 and 2.6 times the measured."}, "notes": ["BoltzTraP2 interpolated the bands from 4906 irreducible k-points. The sums over the Fermi surface are at 300 K, without spin–orbit coupling. The plasma frequency is Drude's, unscreened. All electrons are taken to have one mean free path λ, which isn't calculated. Correlations that make electrons heavier are left out."], "structure": {"cell": {"a": 6.689, "b": 11.597, "c": 6.718, "beta": 109.33}, "sites": [["Sc", "4i", 0.2646, 0, 0.762], ["Sc", "8j", 0.249, 0.3286, 0.762], ["As", "4g", 0, 0.333, 0], ["Se", "2a", 0, 0, 0], ["Se", "2d", 0, 0.5, 0.5], ["Se", "4h", 0, 0.1643, 0.5]], "relaxed_in": "r²SCAN", "starting_structure": "a guess, made by putting other elements into another crystal's structure, and relaxing or resizing it with learned potentials"}, "values": {"plasma_frequency_eV": 4.06, "rms_fermi_velocity_1e5_m_per_s": 5.11, "resistivity_times_mean_free_path_1e-16_ohm_m2": 16.2, "lowest_plasma_frequency_eV": 3.73, "highest_plasma_frequency_eV": 4.23, "resistivity_times_mean_free_path_along_best_axis_1e-16_ohm_m2": 15.0, "resistivity_times_mean_free_path_along_worst_axis_1e-16_ohm_m2": 18.7}, "ground_state": {"method": "r²SCAN", "program": "dft", "energy_above_hull_meV_per_atom": 4, "magnetic_order": "none"}, "notes_on_the_results": {"notes": ["The plasma frequency is 4.23 eV along b, 4.20 at 16° from the normal to the bc plane and 3.73 at 16° from c, with a root mean square of 4.06. On their own k-mesh, these sums have 0.50 states per eV and atom at the Fermi level.", "The resistivity times λ is 15.0 × 10⁻¹⁶ Ω m² along b, 15.4 at 15° from the normal to the bc plane and 18.7 at 15° from c, with a harmonic mean of 16.2."]}, "run_times": {"this_property": ["r²SCAN single point with band energies, 11 runs (12 atoms, 192 k-points): from 17 s (bands at 94 k-points) to 80 s (bands at 1,635 k-points) on 16 vCPUs (AMD EPYC), summing to 8.0 min.", "BoltzTraP2, band interpolation and Boltzmann transport, 4 runs (12 atoms, 6 bands): from 3 s (94 irreducible k-points) to 21 s (1,828 irreducible k-points) on 4 vCPUs (AMD EPYC), summing to 36 s.", "BoltzTraP2, band interpolation and Boltzmann transport (12 atoms, 6 bands, 4,906 irreducible k-points): 77 s on 32 vCPUs (AMD EPYC).", "Together these used 2.9 vCPU-hours."]}}